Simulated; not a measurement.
{"series": "Single impacts of F at 5 eV on bare monoclinic HfO₂(-111), along the normal", "what_changes": "the aim", "about": "These values are gathered from the members' own records, and the series may have further members that aren't given here. A pair of members is compared in the methods that have both. The methods disagree on it if two put it in opposite orders, each by more than any stated margin, and it's otherwise too close to tell if one is within that margin. Signs are counted likewise. A percentage is null where the mean size is within the margin. Agreement between methods doesn't show that they're right.", "quantities": [{"quantity": "the share of its energy that the projectile takes away, in %", "methods_and_checks": ["Each value is from one trajectory of a neutral atom into a slab at rest, by Born–Oppenheimer dynamics in VASP in the functional that is named. It hasn't been checked against measurements. The periodic cells are small, which can change what leaves and the damage. Such cells were tested against much larger ones with Ar, on a learned potential. Where either cell lost an atom off its top, both lost as many in about 70%. The counts of broken bonds differed by 28% of their mean. Bonds are judged by distance."], "members": [{"member": "a point 0.1 Å from the highest Hf atom", "note": "In r²SCAN: The F is reflected, and keeps 1.42 eV (28.4% of its energy). Nothing else leaves within 142 fs. No bond is left broken or new. Its own record lists a doubt.", "r²SCAN": 28.4}, {"member": "point 1 of an evenly scattered sequence", "note": "In r²SCAN: The F stays, and once relaxed lies 0.7 Å above the host's top, bonded to 1 Hf (1.93 Å). Nothing leaves within 252 fs. Once relaxed, the slab's remaining atoms are within 0.3 Å of their places, and no bond between them is broken or new. Its own record lists a doubt.", "r²SCAN": 0.0}]}, {"quantity": "the projectile's greatest depth beneath the host's highest atom, in Å", "methods_and_checks": ["Each value is from one trajectory of a neutral atom into a slab at rest, by Born–Oppenheimer dynamics in VASP in the functional that is named. It hasn't been checked against measurements."], "members": [{"member": "a point 0.1 Å from the highest Hf atom", "note": "Its own record lists a doubt.", "r²SCAN": -0.59}, {"member": "point 1 of an evenly scattered sequence", "note": "Its own record lists a doubt.", "r²SCAN": 0.39}]}, {"quantity": "the greatest kinetic energy of any of the slab's atoms, in eV", "methods_and_checks": ["Each value is from one trajectory of a neutral atom into a slab at rest, by Born–Oppenheimer dynamics in VASP in the functional that is named. It hasn't been checked against measurements."], "members": [{"member": "a point 0.1 Å from the highest Hf atom", "note": "Its own record lists a doubt.", "r²SCAN": 1.69}, {"member": "point 1 of an evenly scattered sequence", "note": "Its own record lists a doubt.", "r²SCAN": 2.79}]}, {"quantity": "the potential energy at the step with the greatest force on the projectile, in eV", "methods_and_checks": ["Single points in VASP on structures from one r²SCAN trajectory for each member, counted from the slab at rest and the projectile far away. All the methods share those structures, and what an impact leaves is partly chance, so their agreement doesn't make a jump between members a trend. No such energy has been checked against a measurement."], "members": [{"member": "a point 0.1 Å from the highest Hf atom", "note": "Its own record lists a doubt.", "r²SCAN": 4.04, "r²SCAN+rVV10": 3.95, "PBEsol": 3.62, "RPBE": 4.74}, {"member": "point 1 of an evenly scattered sequence", "note": "Its own record lists a doubt.", "r²SCAN": 1.98, "r²SCAN+rVV10": 1.85, "PBEsol": 1.45, "RPBE": 2.66}], "agreement": {"margin": 0.2, "all methods": {"on_each_member's_sign": {"agree": 2, "disagree": 0}, "on_each_pair's_order": {"agree": 1, "disagree": 0}}, "r²SCAN+rVV10 against r²SCAN": {"on_each_member's_sign": {"agree": 2, "disagree": 0}, "on_each_pair's_order": {"agree": 1, "disagree": 0}, "mean_difference": -0.11, "mean_absolute_difference_as_percent_of_the_mean_size": 3.7, "mean_absolute_difference_in_changes_between_members_as_percent_of_their_mean_size": 1.9}, "PBEsol against r²SCAN": {"on_each_member's_sign": {"agree": 2, "disagree": 0}, "on_each_pair's_order": {"agree": 1, "disagree": 0}, "mean_difference": -0.475, "mean_absolute_difference_as_percent_of_the_mean_size": 15.8, "mean_absolute_difference_in_changes_between_members_as_percent_of_their_mean_size": 5.3}, "RPBE against r²SCAN": {"on_each_member's_sign": {"agree": 2, "disagree": 0}, "on_each_pair's_order": {"agree": 1, "disagree": 0}, "mean_difference": 0.69, "mean_absolute_difference_as_percent_of_the_mean_size": 22.9, "mean_absolute_difference_in_changes_between_members_as_percent_of_their_mean_size": 1.0}}}]}